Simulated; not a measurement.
{"material": "amorphous Si₇₇Al₂₃ oxynitride with 40% N", "family": "silicate, aluminate and oxynitride glasses", "design": {"Al": 23, "Mg": 0, "Sr": 0, "La": 0, "Y": 0, "Sc": 0, "Ta": 0, "Ti": 0, "nitrogen": 40}, "nominal_atomic_percent": {"Si": 29.95, "Al": 8.95, "O": 36.66, "N": 24.44}, "method": "One small cell of this glass, which a learned potential quenched from the melt. r²SCAN in the DFT code relaxed the atoms without spin, in a cell whose volume the potential had set, and HSE06 was run on the result. A gap lies between a cell's highest filled and lowest empty levels at Γ, so tail and defect states count. The formation energy is from the elements' crystals and O₂ and N₂ molecules, with no correction. The quench is many orders of magnitude faster than any real melt's, and the glass has no hydrogen or pores, so a deposited film may be denser or lighter. This composition may crystallise, unmix or lose nitrogen when it is really melted.", "check_against_measurements": "None of these values has been checked against measurements.", "atoms_in_the_cell": {"Al": 7, "N": 19, "O": 28, "Si": 23}, "shows_crystalline_order": false, "formation_energy_ev_per_atom": -2.114, "r2scan_gap_ev": 3.938, "hse06_gap_ev": 4.923, "relaxation": {"converged": true, "steps": 6, "energy_change_ev": -0.114, "largest_force_left_ev_per_angstrom": 0.052}, "structure_from_the_learned_potential": {"cubic_cell_side_angstrom": 9.819, "positions_angstrom": {"Al": [[7.665, 8.462, 8.225], [8.104, 2.852, 5.22], [3.291, 5.027, 9.721], [7.595, 5.154, 7.566], [0.689, 2.049, 6.962], [9.383, 2.05, 0.129], [8.09, 0.241, 5.563]], "N": [[0.095, 6.679, 0.733], [6.558, 9.147, 6.677], [3.969, 0.847, 5.135], [6.906, 0.554, 2.195], [4.884, 3.686, 6.023], [4.88, 2.482, 3.066], [2.149, 8.729, 0.377], [2.859, 5.448, 4.515], [0.721, 7.261, 3.641], [8.169, 5.912, 2.761], [3.827, 9.107, 7.642], [8.866, 3.998, 0.856], [5.539, 5.254, 3.573], [6.301, 9.141, 9.292], [1.012, 3.695, 6.006], [6.639, 1.658, 4.97], [2.228, 8.217, 5.367], [9.281, 5.077, 8.209], [6.477, 4.127, 8.48]], "O": [[3.817, 4.647, 1.507], [8.857, 1.703, 6.327], [3.825, 3.763, 8.643], [8.823, 0.599, 3.989], [5.29, 1.661, 7.461], [9.169, 8.765, 8.991], [6.299, 3.813, 1.363], [3.801, 6.649, 9.174], [7.845, 3.122, 3.376], [7.252, 6.86, 7.31], [9.143, 8.671, 5.921], [8.752, 8.516, 2.129], [9.627, 1.11, 1.54], [1.512, 7.556, 8.184], [1.708, 0.753, 6.528], [4.503, 9.503, 1.269], [0.613, 2.195, 8.653], [0.392, 4.295, 3.391], [7.66, 2.003, 9.549], [1.628, 4.67, 9.797], [6.22, 7.643, 1.944], [6.847, 7.498, 4.517], [5.043, 6.482, 5.978], [0.331, 6.316, 5.988], [2.661, 0.533, 2.708], [2.416, 2.809, 3.9], [3.28, 7.744, 2.781], [8.216, 4.455, 5.997]], "Si": [[8.775, 4.322, 2.602], [0.129, 5.12, 9.761], [0.029, 4.901, 6.633], [8.629, 0.259, 2.445], [2.905, 9.606, 6.152], [3.053, 9.051, 1.79], [6.069, 9.136, 1.2], [0.513, 7.787, 5.333], [4.544, 5.188, 5.039], [7.227, 3.499, 0.082], [5.142, 1.949, 5.732], [5.021, 4.097, 2.35], [3.439, 1.611, 3.641], [0.663, 7.999, 9.556], [1.669, 4.11, 4.463], [6.484, 1.84, 3.242], [3.005, 8.001, 8.768], [5.076, 3.481, 7.762], [2.413, 7.114, 4.009], [9.426, 7.068, 2.357], [6.327, 7.517, 6.053], [6.625, 6.586, 3.142], [5.423, 9.719, 7.923]]}}, "structure_relaxed_by_dft": {"cubic_cell_side_angstrom": 9.819, "positions_angstrom": {"Al": [[7.688, 8.472, 8.204], [8.085, 2.88, 5.248], [3.292, 5.013, 9.718], [7.6, 5.159, 7.581], [0.694, 2.052, 6.98], [9.392, 2.043, 0.155], [8.096, 0.247, 5.582]], "N": [[0.133, 6.666, 0.738], [6.556, 9.145, 6.672], [3.949, 0.863, 5.136], [6.916, 0.546, 2.197], [4.886, 3.704, 6.016], [4.882, 2.479, 3.075], [2.148, 8.714, 0.374], [2.85, 5.46, 4.498], [0.703, 7.299, 3.63], [8.168, 5.908, 2.752], [3.826, 9.096, 7.642], [8.878, 3.984, 0.843], [5.525, 5.267, 3.563], [6.315, 9.146, 9.287], [0.999, 3.697, 6.001], [6.649, 1.66, 4.971], [2.219, 8.24, 5.348], [9.293, 5.116, 8.207], [6.497, 4.111, 8.489]], "O": [[3.813, 4.643, 1.514], [8.845, 1.723, 6.334], [3.832, 3.74, 8.633], [8.84, 0.53, 4.011], [5.302, 1.67, 7.428], [9.18, 8.747, 8.997], [6.301, 3.798, 1.366], [3.808, 6.642, 9.178], [7.856, 3.115, 3.382], [7.222, 6.863, 7.307], [9.144, 8.682, 5.985], [8.748, 8.505, 2.081], [9.628, 1.12, 1.576], [1.525, 7.527, 8.194], [1.696, 0.738, 6.557], [4.502, 9.525, 1.264], [0.588, 2.192, 8.663], [0.399, 4.31, 3.363], [7.661, 1.984, 9.594], [1.633, 4.639, 9.778], [6.205, 7.652, 1.954], [6.859, 7.484, 4.518], [5.02, 6.495, 5.966], [0.33, 6.328, 5.972], [2.647, 0.532, 2.714], [2.413, 2.815, 3.899], [3.277, 7.756, 2.775], [8.21, 4.491, 6.004]], "Si": [[8.778, 4.314, 2.583], [0.143, 5.114, 9.763], [0.036, 4.922, 6.628], [8.64, 0.243, 2.462], [2.893, 9.611, 6.159], [3.046, 9.063, 1.784], [6.059, 9.141, 1.207], [0.503, 7.807, 5.335], [4.533, 5.2, 5.027], [7.247, 3.483, 0.093], [5.135, 1.965, 5.711], [5.018, 4.093, 2.342], [3.426, 1.608, 3.635], [0.675, 7.987, 9.549], [1.658, 4.117, 4.46], [6.489, 1.824, 3.239], [3.005, 7.978, 8.779], [5.095, 3.482, 7.765], [2.394, 7.132, 3.986], [9.431, 7.064, 2.331], [6.319, 7.509, 6.044], [6.628, 6.579, 3.138], [5.419, 9.702, 7.922]]}}, "run_times": ["a learned potential's quench at 7 K/ps in LAMMPS, 4 melts to a run, 4 runs (401 atoms): 4,968 to 5,051 s each on 4 vCPUs (AMD EPYC).", "a learned potential's quench of 6 small cells in LAMMPS (77 atoms): 232 s on 4 vCPUs (AMD EPYC).", "r²SCAN relaxation, 6 runs (77 to 80 atoms): 21 to 58 s each on 16 vCPUs (AMD EPYC, Intel Xeon).", "r²SCAN single point, 6 runs (77 to 80 atoms): 4 to 18 s each on 16 vCPUs (AMD EPYC, Intel Xeon).", "HSE06 single point, 6 runs (77 to 80 atoms): 36 to 91 s each on 16 vCPUs (AMD EPYC, Intel Xeon)."]}